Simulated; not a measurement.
{"material": "P4/nmm NdSF(001) on P2₁3 FeSi(100)", "family": "junctions of semiconductors and insulators", "design": {"substrate": "FeSi", "film": "NdSF", "fit": 1}, "method": "One abrupt interface between two stoichiometric slabs in vacuum, at 0 K, with the film strained to the substrate. Indices are on the axes of each space group's standard setting. Each crystal was relaxed beforehand in r²SCAN+rVV10 in VASP. The learned potential PET-MAD ranked its faces and endings, and with D3 chose the arrangement, and but for magnetic metals and some other magnets set the film's thinning and inner displacements and each slab's far face, which DFT holds as they are. r²SCAN+rVV10 in our DFT code (PAW, 480 eV, dipole correction) relaxed up to 6 Å on each side of the interface, and the same atoms of each slab alone, for up to three pairs of endings. The values are those of the pair with the highest work of separation less the cost of its two cuts, which is the potential's less what the bare slabs gain in DFT. Band edges are those of the unstrained bulk crystals in HSE06, plus any spin–orbit shift from r²SCAN in VASP, lined up by the atoms' potentials in each slab's middle, and followed to the interface along any field there.", "check_against_measurements": {"summary": "The valence offsets were compared with published measurements on 103 pairs, whatever face was measured, and the conduction offsets on 40, many of them derived from measured gaps. They were 0.91 and 0.93 eV off (root mean square). Half of the valence offsets were within 0.38 eV, but 19 missed by over 1 eV, and the worst by 3.9 eV. Sorted afterwards, those with a face that is said to be made neutral by a partly filled plane, or with a warning of a field, did no better than predicting no change, and those with a gap of over 6 eV were about 1.2 eV off. The work and the dipole are unchecked. About a fifth of the library was added after this comparison: most of its magnets, ordered alloys and semimetals, every crystal of over 24 atoms, and those with Pr, Nd or a noble gas.", "properties": {"valence offset": {"bar": "missed, with a mean error in a change of 0.92 eV, against a bar of 0.35 and 1.76 for predicting no change", "least_change_taken_as_resolved": "0.95 eV"}, "conduction offset": {"bar": "missed, with a mean error in a change of 0.70 eV, against a bar of 0.35 and 1.42 for predicting no change", "least_change_taken_as_resolved": "0.95 eV"}}}, "warnings": ["FeSi is taken to have no magnetic order, and so has no spin here, whether or not r²SCAN would give it a moment.", "The 4f electrons of Nd are held in the core, as for a trivalent atom, by pslibrary's PAW files with an added f projector that was set by agreement with VASP.", "In real NdSF, 4f levels can lie inside this gap, which may then be narrower, and neither code has them.", "Nothing tests how far the two crystals would react in time, or whether this interface could be grown. Other faces, endings or oxygen contents can give very different values."], "caution": "Some of these results are doubtful; see the notes after them.", "substrate": {"formula": "FeSi", "space_group": "P2_13", "lattice_lengths_A": [4.399, 4.399, 4.399], "face": "(100)", "cells_in_the_ending": 1, "outer_planes_before_relaxing": "FeSi, FeSi at 0.9 Å, FeSi at 2.2 Å", "on_the_relaxed_bare_face": "each element's outermost atom lies at a depth of 0.0 Å for Si and 0.0 Å for Fe", "hse06_gap_eV": 1.46, "r2scan_rvv10_gap_without_spin_orbit_coupling_eV": 0.33, "spin_orbit_coupling_included": false, "bare_ionisation_energy_eV": 5.31, "bare_electron_affinity_eV": 3.85}, "film": {"formula": "NdSF", "space_group": "P4/nmm", "lattice_lengths_A": [3.932, 3.932, 6.899], "face": "(001)", "cells_in_the_ending": 1, "outer_planes_before_relaxing": "S, Nd at 0.9 Å, F₂ at 2.4 Å", "on_the_relaxed_bare_face": "each element's outermost atom lies at a depth of 0.0 Å for S, 0.9 Å for Nd and 2.5 Å for F", "note": "The lattice lengths are the unstrained crystal's, and the bare levels the strained film's.", "hse06_gap_eV": 2.05, "r2scan_rvv10_gap_without_spin_orbit_coupling_eV": 1.61, "spin_orbit_coupling_included": true, "bare_ionisation_energy_eV": 6.93, "bare_electron_affinity_eV": 4.88}, "fit": "5 cells of NdSF(001) on 4 of FeSi(100), with [2-10] along [010], in 77.4 Å² and 266 atoms; the film is strained by +0.1% and +0.1% in the plane and +0.0% along its normal", "values": {"valence_offset_eV": -1.34, "conduction_offset_eV": -0.74, "work_of_separation_J_per_m2": 1.29, "shortest_distance_across_A": 2.26, "interface_dipole_eV": 0.28, "alignment": "staggered (type II), with the lower conduction edge in NdSF and the higher valence edge in FeSi"}, "standard_errors": {"valence_offset_eV": 0.2, "conduction_offset_eV": 0.2, "interface_dipole_eV": 0.2}, "definitions": {"valence_offset_eV": "The film's valence edge less the substrate's.", "conduction_offset_eV": "The film's conduction edge less the substrate's.", "work_of_separation_J_per_m2": "The energy to part the interface into two relaxed slabs, with the film still strained.", "shortest_distance_across_A": "The shortest distance between an atom of the substrate and one of the film.", "interface_dipole_eV": "How far joining raises the film's levels against the substrate's, from where a common vacuum level puts them.", "standard_errors": "Rough allowances for tied endings, a field in a slab, charge in r²SCAN's bands or a semimetal's gap on the k-mesh. They aren't statistical, and leave out the method's own error."}, "search": ["the learned potential PET-MAD, with D3's dispersion, relaxed 32 placings, and has a work of separation of 1.49 J/m² for this one", "FeSi ends, before relaxing and in one cell of its face, in FeSi, FeSi at 0.9 Å, FeSi at 2.2 Å", "NdSF ends, before relaxing and in one cell of its face, in S, Nd at 0.9 Å, F₂ at 2.4 Å", "the potential has no spin, and was given La in place of Nd"], "other_endings": [], "bonding": "shortest distance across 2.26 Å (S–Fe, the film's atom first); contacts within 1.17 times their covalent radii and 0.7 Å of both atoms' shortest: S–Fe 5.2 per nm² at 2.26–2.33 Å, S–Si 2.6 per nm² at 2.44–2.46 Å, Nd–Si 2.6 per nm² at 3.21–3.27 Å, Nd–Fe 1.3 per nm² at 3.88 Å", "structure": {"cell_A": [[8.797, 0.0, 0.0], [0.0, 8.797, 0.0], [0.0, 0.0, 57.6]], "symbols": "Fe Si Si Fe Fe Si Si Fe Fe Si Si Fe Fe Si Si Fe Fe Si Si Fe Fe Si Si Fe Fe Si Si Fe Fe Si Si Fe Fe Si Si Fe Fe Si Si Fe Fe Si Si Fe Fe Si Si Fe Fe Si Si Fe Fe Si Si Fe Fe Si Si Fe Fe Si Si Fe Fe Si Si Fe Fe Si Si Fe Fe Si Si Fe Fe Si Si Fe Fe Si Si Fe Fe Si Si Fe Fe Si Si Fe Fe Si Si Fe Fe Si Si Fe Fe Si Si Fe Fe Si Si Fe Fe Si Si Fe Fe Si Si Fe Fe Si Si Fe Fe Si Si Fe Fe Si Si Fe Fe Si Si Fe Fe Si Si Fe Fe Si Si Fe Fe Si Si Fe Fe Si Si Fe Fe Si Si Fe Fe Si Si Fe Fe Si Si Fe Fe Si Si Fe Fe Si Si Fe Fe Si Si Fe Fe Si Si Fe S Nd F F Nd S S Nd F F Nd S S Nd F F Nd S S Nd F F Nd S S Nd F F Nd S S Nd F F Nd S S Nd F F Nd S S Nd F F Nd S S Nd F F Nd S S Nd F F Nd S S Nd F F Nd S S Nd F F Nd S S Nd F F Nd S S Nd F F Nd S S Nd F F Nd S", "substrate_atoms": 176, "positions_from_the_learned_potential_A": [[1.69, 2.61, 6.92], [3.88, 1.78, 6.88], [1.8, 0.4, 7.55], [3.94, 3.94, 7.76], [0.48, 1.69, 8.99], [2.6, 2.6, 9.03], [0.4, 3.99, 9.85], [2.69, 0.49, 9.94], [1.71, 2.69, 11.14], [3.99, 1.8, 11.24], [1.8, 0.4, 12.04], [3.9, 3.9, 12.13], [0.5, 1.7, 13.34], [2.6, 2.6, 13.43], [0.4, 4.0, 14.24], [2.7, 0.5, 14.33], [1.7, 2.7, 15.54], [4.0, 1.8, 15.63], [1.8, 0.4, 16.43], [3.9, 3.9, 16.53], [0.5, 1.7, 17.74], [2.6, 2.6, 17.83], [0.4, 4.0, 18.63], [2.7, 0.5, 18.73], [1.7, 2.7, 19.94], [4.0, 1.8, 20.03], [1.8, 0.4, 20.83], [3.9, 3.9, 20.93], [0.5, 1.7, 22.13], [2.6, 2.6, 22.23], [0.4, 4.0, 23.03], [2.7, 0.5, 23.13], [1.7, 2.7, 24.33], [4.0, 1.8, 24.43], [1.8, 0.4, 25.22], [3.91, 3.91, 25.32], [0.49, 1.69, 26.51], [2.6, 2.61, 26.6], [0.37, 3.96, 27.43], [2.7, 0.51, 27.44], [1.72, 2.63, 28.69], [3.98, 1.86, 28.86], [1.69, 0.44, 29.48], [3.83, 4.0, 29.65], [1.69, 7.01, 6.92], [3.88, 6.18, 6.88], [1.8, 4.8, 7.55], [3.94, 8.34, 7.76], [0.48, 6.09, 8.99], [2.6, 7.0, 9.03], [0.4, 8.39, 9.85], [2.69, 4.89, 9.94], [1.71, 7.09, 11.14], [3.99, 6.2, 11.24], [1.8, 4.8, 12.04], [3.9, 8.3, 12.13], [0.5, 6.1, 13.34], [2.6, 7.0, 13.43], [0.4, 8.4, 14.24], [2.7, 4.9, 14.33], [1.7, 7.09, 15.54], [4.0, 6.2, 15.63], [1.8, 4.8, 16.43], [3.9, 8.3, 16.53], [0.5, 6.1, 17.74], [2.6, 7.0, 17.83], [0.4, 8.4, 18.63], [2.7, 4.9, 18.73], [1.7, 7.09, 19.94], [4.0, 6.2, 20.03], [1.8, 4.8, 20.83], [3.9, 8.3, 20.93], [0.5, 6.1, 22.13], [2.6, 7.0, 22.23], [0.4, 8.4, 23.03], [2.7, 4.9, 23.13], [1.7, 7.09, 24.33], [4.0, 6.2, 24.43], [1.79, 4.8, 25.23], [3.92, 8.3, 25.33], [0.49, 6.09, 26.53], [2.61, 7.01, 26.61], [0.4, 8.37, 27.43], [2.68, 4.91, 27.47], [1.74, 7.05, 28.68], [3.93, 6.25, 28.94], [1.59, 4.8, 29.51], [3.84, 8.5, 29.64], [6.09, 2.61, 6.92], [8.28, 1.78, 6.88], [6.2, 0.4, 7.55], [8.34, 3.94, 7.76], [4.88, 1.69, 8.99], [7.0, 2.6, 9.03], [4.8, 3.99, 9.85], [7.09, 0.49, 9.94], [6.1, 2.69, 11.14], [8.39, 1.8, 11.24], [6.2, 0.4, 12.04], [8.3, 3.9, 12.13], [4.9, 1.7, 13.34], [7.0, 2.6, 13.43], [4.8, 4.0, 14.24], [7.09, 0.5, 14.33], [6.1, 2.7, 15.54], [8.4, 1.8, 15.63], [6.2, 0.4, 16.43], [8.3, 3.9, 16.53], [4.9, 1.7, 17.74], [7.0, 2.6, 17.83], [4.8, 4.0, 18.63], [7.09, 0.5, 18.73], [6.1, 2.7, 19.94], [8.4, 1.8, 20.03], [6.2, 0.4, 20.83], [8.3, 3.9, 20.93], [4.9, 1.7, 22.13], [7.0, 2.6, 22.23], [4.8, 4.0, 23.03], [7.09, 0.5, 23.13], [6.1, 2.7, 24.33], [8.4, 1.8, 24.43], [6.19, 0.4, 25.22], [8.29, 3.91, 25.32], [4.9, 1.7, 26.51], [7.0, 2.6, 26.61], [4.78, 4.01, 27.42], [7.09, 0.49, 27.46], [6.1, 2.67, 28.67], [8.4, 1.76, 28.88], [6.14, 0.53, 29.53], [8.22, 3.91, 29.63], [6.09, 7.01, 6.92], [8.28, 6.18, 6.88], [6.2, 4.8, 7.55], [8.34, 8.34, 7.76], [4.88, 6.09, 8.99], [7.0, 7.0, 9.03], [4.8, 8.39, 9.85], [7.09, 4.89, 9.94], [6.1, 7.09, 11.14], [8.39, 6.2, 11.24], [6.2, 4.8, 12.04], [8.3, 8.3, 12.13], [4.9, 6.1, 13.34], [7.0, 7.0, 13.43], [4.8, 8.4, 14.24], [7.09, 4.9, 14.33], [6.1, 7.09, 15.54], [8.4, 6.2, 15.63], [6.2, 4.8, 16.43], [8.3, 8.3, 16.53], [4.9, 6.1, 17.74], [7.0, 7.0, 17.83], [4.8, 8.4, 18.63], [7.09, 4.9, 18.73], [6.1, 7.09, 19.94], [8.4, 6.2, 20.03], [6.2, 4.8, 20.83], [8.3, 8.3, 20.93], [4.9, 6.1, 22.13], [7.0, 7.0, 22.23], [4.8, 8.4, 23.03], [7.09, 4.9, 23.13], [6.1, 7.09, 24.33], [8.4, 6.2, 24.43], [6.19, 4.81, 25.23], [8.3, 8.29, 25.32], [4.9, 6.13, 26.55], [7.0, 7.02, 26.68], [4.82, 8.39, 27.48], [7.07, 4.92, 27.51], [6.11, 7.08, 28.9], [8.4, 6.16, 28.92], [6.02, 4.8, 29.57], [8.33, 8.34, 29.66], [1.75, 1.88, 50.72], [4.39, 1.0, 49.76], [3.51, 2.76, 48.11], [2.63, 0.11, 48.11], [1.74, 1.87, 46.47], [4.38, 1.0, 45.57], [1.74, 1.88, 43.52], [4.38, 1.0, 42.67], [3.5, 2.76, 41.1], [2.62, 0.12, 41.1], [1.74, 1.88, 39.52], [4.38, 1.0, 38.67], [1.74, 1.88, 36.62], [4.37, 0.99, 35.76], [3.54, 2.72, 34.04], [2.59, 0.1, 34.08], [1.79, 1.89, 32.45], [4.39, 0.8, 31.57], [3.51, 7.16, 50.72], [6.15, 6.27, 49.76], [5.27, 8.03, 48.11], [4.38, 5.39, 48.11], [3.5, 7.15, 46.47], [6.14, 6.28, 45.57], [3.5, 7.16, 43.52], [6.14, 6.28, 42.67], [5.26, 8.04, 41.1], [4.38, 5.4, 41.1], [3.5, 7.16, 39.52], [6.14, 6.28, 38.67], [3.5, 7.16, 36.62], [6.13, 6.26, 35.76], [5.23, 7.99, 34.12], [4.42, 5.37, 34.04], [3.47, 7.14, 32.46], [6.13, 6.4, 31.39], [7.03, 0.12, 50.72], [0.87, 8.03, 49.76], [8.79, 1.0, 48.11], [7.9, 7.15, 48.11], [7.02, 0.12, 46.47], [0.86, 8.04, 45.57], [7.02, 0.12, 43.52], [0.86, 8.04, 42.67], [8.78, 1.0, 41.1], [7.9, 7.16, 41.1], [7.02, 0.12, 39.52], [0.86, 8.04, 38.67], [7.02, 0.12, 36.62], [0.86, 8.03, 35.76], [0.01, 1.04, 34.13], [7.87, 7.14, 34.11], [7.02, 0.14, 32.61], [0.67, 8.1, 31.6], [8.79, 5.4, 50.72], [2.63, 4.52, 49.76], [1.75, 6.27, 48.11], [0.87, 3.63, 48.11], [8.78, 5.39, 46.47], [2.62, 4.52, 45.57], [8.78, 5.4, 43.52], [2.62, 4.52, 42.67], [1.74, 6.28, 41.1], [0.86, 3.64, 41.1], [8.78, 5.4, 39.52], [2.62, 4.52, 38.67], [8.78, 5.4, 36.62], [2.63, 4.51, 35.73], [1.72, 6.27, 34.06], [0.92, 3.66, 34.08], [8.74, 5.41, 32.41], [2.74, 4.49, 31.57], [5.27, 3.64, 50.72], [7.91, 2.76, 49.76], [7.03, 4.51, 48.11], [6.14, 1.87, 48.11], [5.26, 3.63, 46.47], [7.9, 2.76, 45.57], [5.26, 3.64, 43.52], [7.9, 2.76, 42.67], [7.02, 4.52, 41.1], [6.14, 1.88, 41.1], [5.26, 3.64, 39.52], [7.9, 2.76, 38.67], [5.26, 3.64, 36.62], [7.91, 2.78, 35.75], [7.02, 4.56, 34.04], [6.14, 1.9, 34.1], [5.33, 3.59, 32.37], [8.02, 2.82, 31.6]], "relaxed_positions_A": [[1.69, 2.61, 6.92], [3.88, 1.78, 6.88], [1.8, 0.4, 7.55], [3.94, 3.94, 7.76], [0.48, 1.69, 8.99], [2.6, 2.6, 9.03], [0.4, 3.99, 9.85], [2.69, 0.49, 9.94], [1.71, 2.69, 11.14], [3.99, 1.8, 11.24], [1.8, 0.4, 12.04], [3.9, 3.9, 12.13], [0.5, 1.7, 13.34], [2.6, 2.6, 13.43], [0.4, 4.0, 14.24], [2.7, 0.5, 14.33], [1.7, 2.7, 15.54], [4.0, 1.8, 15.63], [1.8, 0.4, 16.43], [3.9, 3.9, 16.53], [0.5, 1.7, 17.74], [2.6, 2.6, 17.83], [0.4, 4.0, 18.63], [2.7, 0.5, 18.73], [1.7, 2.7, 19.94], [4.0, 1.8, 20.03], [1.8, 0.4, 20.83], [3.9, 3.9, 20.93], [0.5, 1.7, 22.13], [2.6, 2.6, 22.23], [0.4, 4.0, 23.03], [2.7, 0.5, 23.13], [1.7, 2.7, 24.33], [4.0, 1.8, 24.43], [1.8, 0.4, 25.23], [3.9, 3.91, 25.32], [0.49, 1.7, 26.52], [2.6, 2.62, 26.62], [0.39, 3.98, 27.44], [2.71, 0.52, 27.44], [1.72, 2.62, 28.71], [3.99, 1.8, 28.87], [1.74, 0.4, 29.49], [3.87, 3.96, 29.67], [1.69, 7.01, 6.92], [3.88, 6.18, 6.88], [1.8, 4.8, 7.55], [3.94, 8.34, 7.76], [0.48, 6.09, 8.99], [2.6, 7.0, 9.03], [0.4, 8.39, 9.85], [2.69, 4.89, 9.94], [1.71, 7.09, 11.14], [3.99, 6.2, 11.24], [1.8, 4.8, 12.04], [3.9, 8.3, 12.13], [0.5, 6.1, 13.34], [2.6, 7.0, 13.43], [0.4, 8.4, 14.24], [2.7, 4.9, 14.33], [1.7, 7.09, 15.54], [4.0, 6.2, 15.63], [1.8, 4.8, 16.43], [3.9, 8.3, 16.53], [0.5, 6.1, 17.74], [2.6, 7.0, 17.83], [0.4, 8.4, 18.63], [2.7, 4.9, 18.73], [1.7, 7.09, 19.94], [4.0, 6.2, 20.03], [1.8, 4.8, 20.83], [3.9, 8.3, 20.93], [0.5, 6.1, 22.13], [2.6, 7.0, 22.23], [0.4, 8.4, 23.03], [2.7, 4.9, 23.13], [1.7, 7.09, 24.33], [4.0, 6.2, 24.43], [1.79, 4.8, 25.24], [3.91, 8.3, 25.32], [0.49, 6.1, 26.54], [2.61, 7.01, 26.63], [0.41, 8.38, 27.45], [2.69, 4.91, 27.51], [1.74, 7.02, 28.71], [3.99, 6.23, 28.96], [1.6, 4.79, 29.54], [3.89, 8.44, 29.72], [6.09, 2.61, 6.92], [8.28, 1.78, 6.88], [6.2, 0.4, 7.55], [8.34, 3.94, 7.76], [4.88, 1.69, 8.99], [7.0, 2.6, 9.03], [4.8, 3.99, 9.85], [7.09, 0.49, 9.94], [6.1, 2.69, 11.14], [8.39, 1.8, 11.24], [6.2, 0.4, 12.04], [8.3, 3.9, 12.13], [4.9, 1.7, 13.34], [7.0, 2.6, 13.43], [4.8, 4.0, 14.24], [7.09, 0.5, 14.33], [6.1, 2.7, 15.54], [8.4, 1.8, 15.63], [6.2, 0.4, 16.43], [8.3, 3.9, 16.53], [4.9, 1.7, 17.74], [7.0, 2.6, 17.83], [4.8, 4.0, 18.63], [7.09, 0.5, 18.73], [6.1, 2.7, 19.94], [8.4, 1.8, 20.03], [6.2, 0.4, 20.83], [8.3, 3.9, 20.93], [4.9, 1.7, 22.13], [7.0, 2.6, 22.23], [4.8, 4.0, 23.03], [7.09, 0.5, 23.13], [6.1, 2.7, 24.33], [8.4, 1.8, 24.43], [6.2, 0.4, 25.23], [8.3, 3.91, 25.32], [4.9, 1.71, 26.52], [6.99, 2.63, 26.64], [4.8, 4.02, 27.43], [7.1, 0.52, 27.47], [6.08, 2.72, 28.74], [8.4, 1.74, 28.87], [6.15, 0.43, 29.55], [8.22, 3.91, 29.64], [6.09, 7.01, 6.92], [8.28, 6.18, 6.88], [6.2, 4.8, 7.55], [8.34, 8.34, 7.76], [4.88, 6.09, 8.99], [7.0, 7.0, 9.03], [4.8, 8.39, 9.85], [7.09, 4.89, 9.94], [6.1, 7.09, 11.14], [8.39, 6.2, 11.24], [6.2, 4.8, 12.04], [8.3, 8.3, 12.13], [4.9, 6.1, 13.34], [7.0, 7.0, 13.43], [4.8, 8.4, 14.24], [7.09, 4.9, 14.33], [6.1, 7.09, 15.54], [8.4, 6.2, 15.63], [6.2, 4.8, 16.43], [8.3, 8.3, 16.53], [4.9, 6.1, 17.74], [7.0, 7.0, 17.83], [4.8, 8.4, 18.63], [7.09, 4.9, 18.73], [6.1, 7.09, 19.94], [8.4, 6.2, 20.03], [6.2, 4.8, 20.83], [8.3, 8.3, 20.93], [4.9, 6.1, 22.13], [7.0, 7.0, 22.23], [4.8, 8.4, 23.03], [7.09, 4.9, 23.13], [6.1, 7.09, 24.33], [8.4, 6.2, 24.43], [6.19, 4.81, 25.24], [8.31, 8.3, 25.32], [4.9, 6.12, 26.53], [7.0, 7.02, 26.62], [4.81, 8.4, 27.45], [7.08, 4.91, 27.54], [6.13, 7.08, 28.7], [8.38, 6.17, 28.95], [6.03, 4.89, 29.69], [8.36, 8.35, 29.72], [1.7, 1.72, 50.66], [4.34, 0.83, 49.7], [3.46, 2.59, 48.05], [2.57, -0.05, 48.05], [1.69, 1.71, 46.41], [4.33, 0.84, 45.51], [1.69, 1.72, 43.46], [4.33, 0.84, 42.61], [3.45, 2.6, 41.03], [2.57, -0.04, 41.03], [1.69, 1.72, 39.46], [4.33, 0.84, 38.61], [1.69, 1.72, 36.56], [4.32, 0.83, 35.71], [3.47, 2.55, 34.08], [2.5, -0.06, 34.1], [1.71, 1.7, 32.48], [4.33, 0.71, 31.69], [3.46, 7.0, 50.66], [6.1, 6.11, 49.7], [5.22, 7.87, 48.05], [4.33, 5.23, 48.05], [3.45, 6.99, 46.41], [6.09, 6.11, 45.51], [3.45, 6.99, 43.46], [6.09, 6.11, 42.61], [5.21, 7.87, 41.03], [4.33, 5.23, 41.03], [3.45, 6.99, 39.46], [6.09, 6.11, 38.61], [3.45, 6.99, 36.56], [6.08, 6.11, 35.7], [5.17, 7.86, 34.17], [4.31, 5.2, 34.17], [3.42, 7.01, 32.52], [6.08, 6.07, 31.84], [6.98, -0.04, 50.66], [0.82, 7.87, 49.7], [8.74, 0.83, 48.05], [7.85, 6.99, 48.05], [6.97, -0.05, 46.41], [0.81, 7.87, 45.51], [6.97, -0.04, 43.46], [0.81, 7.87, 42.61], [8.73, 0.84, 41.03], [7.85, 6.99, 41.03], [6.97, -0.04, 39.46], [0.81, 7.87, 38.61], [6.97, -0.04, 36.56], [0.8, 7.88, 35.7], [-0.07, 0.9, 34.12], [7.84, 7.0, 34.19], [6.95, -0.04, 32.63], [0.58, 7.9, 31.69], [8.74, 5.24, 50.66], [2.58, 4.35, 49.7], [1.7, 6.11, 48.05], [0.81, 3.47, 48.05], [8.73, 5.23, 46.41], [2.57, 4.36, 45.51], [8.73, 5.23, 43.46], [2.57, 4.36, 42.61], [1.69, 6.11, 41.03], [0.81, 3.48, 41.03], [8.73, 5.23, 39.46], [2.57, 4.36, 38.61], [8.73, 5.23, 36.56], [2.58, 4.35, 35.7], [1.69, 6.12, 34.07], [0.89, 3.49, 34.11], [8.72, 5.23, 32.56], [2.74, 4.33, 31.65], [5.22, 3.48, 50.66], [7.86, 2.59, 49.7], [6.98, 4.35, 48.05], [6.09, 1.71, 48.05], [5.21, 3.47, 46.41], [7.85, 2.6, 45.51], [5.21, 3.48, 43.46], [7.85, 2.6, 42.61], [6.97, 4.36, 41.03], [6.09, 1.72, 41.03], [5.21, 3.48, 39.46], [7.85, 2.6, 38.61], [5.21, 3.48, 36.56], [7.87, 2.6, 35.71], [7.01, 4.33, 34.18], [6.1, 1.72, 34.11], [5.27, 3.46, 32.56], [7.95, 2.75, 31.64]], "largest_force_eV_per_A": 0.056}, "notes_on_the_results": {"warnings": ["Alone, the slab of FeSi has states deep in its gap, as a face that isn't fully reconstructed does. Its bare levels, the dipole and the work may therefore be far from a real surface's, and so may the line-up where the crystals hardly bond.", "In r²SCAN's narrower gaps the two crystals' bands overlap, so charge that passes between them may make the offsets too small."]}, "run_times": ["structure search with the learned potential PET-MAD and D3 (266 atoms): 616 s on 16 vCPUs (AMD EPYC).", "r²SCAN+rVV10 potentials and edges of a bulk crystal in our DFT code, 2 runs (6 to 8 atoms): 4 to 6 s each on 16 vCPUs (AMD EPYC).", "HSE06 band edges of a bulk crystal in our DFT code (8 atoms): 10 s on 16 vCPUs (AMD EPYC).", "HSE06 band edges of a bulk crystal in our DFT code (6 atoms): 16 s on 16 vCPUs (AMD EPYC).", "r²SCAN+rVV10 relaxation of a slab in our DFT code, 3 runs (90 to 266 atoms): 91 to 2,141 s each on 16 vCPUs (AMD EPYC).", "r²SCAN+rVV10 single point of a slab in our DFT code (266 atoms): 689 s on 60 vCPUs (AMD EPYC).", "r²SCAN+rVV10 single point of a slab in our DFT code, 2 runs (90 to 176 atoms): 39 to 458 s each on 16 vCPUs (AMD EPYC)."]}